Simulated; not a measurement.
{"property": "binding of a point defect to a dislocation", "host": "Zr", "host_structure": "hcp", "dislocation": "prismatic ⟨a⟩ edge dislocation", "burgers_vector": "1/3⟨11-20⟩, 3.18 Å long", "line": "[0001]", "glide_plane": "{1-100}", "defect": "Mg in place of Zr", "series": ["Substitutes for Zr, and its vacancy, at the prismatic ⟨a⟩ edge dislocation in Zr, by defect", "Mg in place of Zr at the dislocations of Zr, by dislocation", "Substitutional Mg at the prismatic ⟨a⟩ edge dislocation in hcp elements, by host"], "definition": "The defect's energy in the perfect crystal less that at its best place found at the core, each over the same cell without it, so that a positive value means attraction. The defect is defined by the atoms added and removed, and may take any shape.", "cell": "A periodic cell of 648 atoms, 10.2 Å long along the line, has two straight dislocations of opposite sign. Each lies 25 Å from the nearest other, and the cell was strained to cancel its mean normal stresses across the line, which leaves shear stresses of up to 0.1 GPa. Like dislocations repeat every 43 Å on a glide plane, which makes a split or spread core narrower than a lone one. One dislocation takes the defect.", "method": "Plane-wave PAW DFT in our DFT code, at 0 K, with no vibrations or spin–orbit coupling. Every run has a cutoff of 330 eV (the middle of its fade, and below the program's default for many elements) and Gaussian smearing of 0.25 eV. PBEsol relaxed the structures, at its own lattice. The values in r²SCAN and RPBE are single points on those, scaled to each one's own volume. Each supercell's energy follows our DFT code's search for lower electronic states, magnetic ones included. The reference is a perfect supercell of 256 atoms with the same length along the line. Forces are under 0.02 eV/Å, with the atoms over 13 Å across the line from the defect held, on a 1×1×2 k-mesh that is shifted by a quarter step. Half-shifted meshes of 2×2×6 and 3×3×6 in the two cells, run from the same moments with no new search, change PBEsol's binding by +0.02 eV, which is added to each method's value. They also decide between places within 0.08 eV.", "search": "At the core the learned potential PET-MAD made 47 relaxations, from unlike sites and from random leaps. DFT relaxed 4 structures: the lowest of those and some sites picked for their strain or bonding. The perfect crystal was searched likewise, with 1 in DFT.", "known_errors": "This kind of calculation narrowly missed its check against measurements. r²SCAN gave 9 of 13 bindings within a factor of 1.5 (median error 18%), while H in Al, N in Fe, O in Ta and Ag in Al were 36 to 70% too weak. Differences between like cases had 13 of 16 signs right, but a median error of 53%, where 50% was allowed. That covers only the hosts Al, Fe, Ni, Cu, Ag, Ta and W. In a test with embedded-atom potentials, this cell bound a vacancy 27% more strongly in Mg and 57% more strongly in Zr than a cell over twice as wide. In 5 DFT repeats, a line at least half as long again changed the binding by 0.015 eV (3%) on average. In 11 random cases, a search twice as wide and from another seed changed none by over 0.03 eV (3%). On nine bindings in Al, Cu, Mo and W, eight of them in smaller cells, r²SCAN in VASP differed by 0.012 eV (2%) on average, and by at most 0.035 eV (9%). On 27 in Al, Nb and Ta it differed by 0.029 eV (4%) on average, and most for Fe, whose moments differed too: by 0.12 eV (14%) in Ta, and by 0.23 eV in Nb, where our DFT code found no binding. In 58 tests of r²SCAN, PBEsol and RPBE on small cells, these settings gave forces within 0.5% of those at 600 eV with the default cores.", "binding_energy_eV": {"PBEsol": 0.04, "r²SCAN": 0.14, "RPBE": 0.13}, "agreement": "All find attraction. They span 0.10 eV, or 97% of their mean size.", "by_place": {"about": "PBEsol's binding at each unlike place that it relaxed, on the relaxations' mesh, plus the finer meshes' change of the best place's binding. So the other rows can be 0.1 eV off.", "columns": ["x from the core's middle (Å)", "y", "the clean site's volume (% over the crystal's)", "nearest atoms", "binding (eV)"], "rows": [[1.0, -1.4, -4.2, "11 Zr at 2.89–3.26 Å", 0.04], [-2.0, -1.4, -4.0, "11 Zr at 2.89–3.26 Å", 0.03], [19.3, 2.9, 0.0, "12 Zr at 3.13–3.22 Å", 0.02, "between the dislocations"], [1.1, 1.5, 9.0, "13 Zr at 3.08–3.48 Å", -0.19]]}, "structures_in_PBEsol": {"about": "Of the main states. Atoms are given in Å from the guest, with z along the line, and at the core y normal to {1-100}. The crystal's nearest neighbours are 3.17 Å apart. A Löwdin charge depends on its basis, and suits only a comparison of the two places.", "clean_core": {"atoms_unlike_the_crystal's_by_common_neighbour_analysis_in_5.12_ang_of_line": {"other": 16}}, "at_the_core": {"ang_from_the_core's_middle": 1.7, "side": "the extra half-plane's (compressed)", "clean_site's_Voronoi_volume_percent_over_the_crystal's": -4.2, "nearest_atoms": "11 Zr at 2.89–3.26 Å", "ang_off_its_site": 0.09, "host_atoms_that_moved_over_0.3_bonds": 0, "Lowdin_charge_e": 1.14, "moment_added_to_the_cell_muB": 0.0, "atoms": ["Mg 0.00 0.00 0.00", "Zr -2.89 -0.09 0.00", "Zr 2.89 -0.04 0.00", "Zr 0.11 2.98 0.00", "Zr 0.02 -1.63 -2.52", "Zr 0.02 -1.63 2.52", "Zr -1.50 -2.85 0.00", "Zr 1.56 -2.83 0.00", "Zr -1.48 1.22 2.62", "Zr -1.48 1.22 -2.62", "Zr 1.49 1.23 2.63", "Zr 1.49 1.23 -2.63", "Zr -2.99 -1.68 2.56", "Zr -2.99 -1.68 -2.56", "Zr 3.02 -1.69 2.56", "Zr 3.02 -1.69 -2.57", "Zr -3.20 2.93 0.00", "Zr 3.42 2.95 0.00"]}, "in_the_perfect_crystal": {"nearest_atoms": "12 Zr at 3.14–3.17 Å", "ang_off_its_site": 0.0, "host_atoms_that_moved_over_0.3_bonds": 0, "Lowdin_charge_e": 1.15, "moment_added_to_the_cell_muB": 0.0, "atoms": ["Mg 0.00 0.00 0.00", "Zr 1.58 -0.92 2.56", "Zr 0.00 1.83 -2.56", "Zr -1.59 -0.92 -2.55", "Zr 0.00 1.83 2.56", "Zr 1.59 -0.92 -2.56", "Zr -1.59 -0.92 2.56", "Zr 3.17 0.02 0.00", "Zr -3.17 0.03 0.00", "Zr -1.56 -2.76 0.00", "Zr 1.57 -2.76 0.00", "Zr 1.60 2.73 0.00", "Zr -1.61 2.73 0.00", "Zr 3.19 1.84 -2.57", "Zr 3.19 1.84 2.58", "Zr 0.00 -3.69 -2.57", "Zr -3.19 1.84 -2.57", "Zr 0.00 -3.69 2.57", "Zr -3.19 1.84 2.57"]}}, "run_times": ["PBEsol relaxation of the host alone in the dipole's cell, with a search for lower electronic states, in our DFT code (648 atoms): 279 s on one H100.", "a search of a defect's sites and shapes, with the learned potential PET-MAD, 2 runs (256 to 648 atoms): 68 to 109 s each on 16 vCPUs (AMD EPYC).", "PBEsol relaxation of the defect in the dipole's cell, with a search for lower electronic states, in our DFT code, 4 runs (648 atoms): 217 to 228 s each on one H100.", "PBEsol single point of the host alone in the dipole's cell, on a finer mesh, in our DFT code (648 atoms): 116 s on one H100.", "PBEsol single point of the defect in the dipole's cell, on a finer mesh, in our DFT code, 2 runs (648 atoms): 126 to 127 s each on one H100.", "r²SCAN single point of the defect in the dipole's cell, with a search for lower electronic states, in our DFT code (648 atoms): 466 s on one H100.", "r²SCAN single point of the host alone in the dipole's cell, with a search for lower electronic states, in our DFT code (648 atoms): 447 s on one H100.", "RPBE single point of the defect in the dipole's cell, with a search for lower electronic states, in our DFT code (648 atoms): 212 s on one H100.", "RPBE single point of the host alone in the dipole's cell, with a search for lower electronic states, in our DFT code (648 atoms): 210 s on one H100.", "PBEsol relaxation of the host alone in the perfect supercell, with a search for lower electronic states, in our DFT code (256 atoms): 39 s on one H100.", "PBEsol relaxation of the defect in the perfect supercell, with a search for lower electronic states, in our DFT code (256 atoms): 45 s on one H100.", "PBEsol single point of the host alone in the perfect supercell, on a finer mesh, in our DFT code (256 atoms): 26 s on one H100.", "PBEsol single point of the defect in the perfect supercell, on a finer mesh, in our DFT code (256 atoms): 29 s on one H100.", "r²SCAN single point of the defect in the perfect supercell, with a search for lower electronic states, in our DFT code (256 atoms): 67 s on one H100.", "r²SCAN single point of the host alone in the perfect supercell, with a search for lower electronic states, in our DFT code (256 atoms): 64 s on one H100.", "RPBE single point of the defect in the perfect supercell, with a search for lower electronic states, in our DFT code (256 atoms): 40 s on one H100.", "RPBE single point of the host alone in the perfect supercell, with a search for lower electronic states, in our DFT code (256 atoms): 40 s on one H100."]}